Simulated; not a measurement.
{"formula": "GaPSe4", "space_group": "P2_1/c", "property": "orbital make-up of the electronic states", "method": {"name": "r²SCAN+rVV10, with Löwdin's projections of the states", "program": "our DFT code", "known_error": "In our tests on 61 crystals, our DFT code and VASP agreed within 0.05 eV on a centre and 1 point on a share nine times in ten, but another choice of orbitals often changes a share by 10 to 60% of itself, and typically moves a centre by 0.1 eV, or by 0.3 for an early metal's d and 0.7 for a metal's p."}, "notes": ["Our DFT code projects the states on free atoms' orbitals, made orthogonal by Löwdin's method, and our own script averages over energy, so counts and shares are approximate.", "A shell's centre is the mean energy of the middle 80% of its filled states, over all its element's atoms, and its marks are the means around their 10% and 90% points. Its count includes its share of the bonds, so a formally empty shell has one too.", "Energies are from the valence-band top, and states are counted down to −17 eV. A shell may have gaps between its marks, so its centre is a mean and needn't be a level. Weight in a distant band can pull a mark far out, and the centre too.", "The shares of the highest filled and the lowest empty state are means over any states that are degenerate with them. Those within 0.3 eV can differ, since a flatter band nearby can outweigh that state.", "The rest of the states lies in shells that aren't named, such as most elements' outer s, or in no orbital, as between the atoms.", "These states are calculated without spin–orbit coupling, which would split Se 4p.", "The remaining notes are on the crystal's structure and ground state.", "The gap in r²SCAN+rVV10 is typically 20 to 30% too narrow, by our tests."], "values": {"filled_shells": {"Ga 4s": {"electrons_per_atom": 1.0, "centre_eV": -7.3, "lower_mark_eV": -14.0, "upper_mark_eV": -4.4}, "Ga 4p": {"electrons_per_atom": 1.7, "centre_eV": null, "lower_mark_eV": null, "upper_mark_eV": -1.8}, "P 3p": {"electrons_per_atom": 3.0, "centre_eV": null, "lower_mark_eV": null, "upper_mark_eV": -3.7}, "Se 4p": {"electrons_per_atom": 4.3, "centre_eV": -2.6, "lower_mark_eV": -6.2, "upper_mark_eV": -0.7}}, "shares_within_0.3_eV_of_the_valence_band_top_percent": {"Se 4p": 97, "P 3p": 1, "the rest": 2}, "shares_within_0.3_eV_of_the_conduction_band_bottom_percent": {"Se 4p": 57, "Ga 4s": 6, "Ga 4p": 6, "P 3p": 4, "the rest": 27}, "shares_of_the_highest_filled_state_percent": {"Se 4p": 97, "Ga 4s": 1, "P 3p": 1, "the rest": 1}, "shares_of_the_lowest_empty_state_percent": {"Se 4p": 57, "Ga 4p": 8, "Ga 4s": 3, "P 3p": 2, "the rest": 30}}, "structure": {"cell": {"a": 8.128, "b": 8.202, "c": 12.417, "beta": 129.97}, "sites": [["Ga", "4e", 0.1252, 0.0335, 0.3793], ["P", "4e", 0.1438, 0.2438, 0.644], ["Se", "4e", 0.2126, 0.7317, 0.9899], ["Se", "4e", 0.2516, 0.2232, 0.0197], ["Se", "4e", 0.2572, 0.0184, 0.7731], ["Se", "4e", 0.2896, 0.0307, 0.2727]], "relaxed_in": "r²SCAN+rVV10", "starting_structure": "a guess, made by putting other elements into another crystal's structure, and relaxing or resizing it with learned potentials"}, "ground_state": {"method": "r²SCAN+rVV10", "program": "our DFT code", "energy_above_hull_meV_per_atom": 0, "magnetic_order": "none"}, "notes_on_the_results": {"notes": ["Part of Ga 4p lies far down, among the s bands, which pull its lower mark down to −14.2 eV, and can pull its centre too, which comes out at −5.86 eV, so neither is given as a value.", "Part of P 3p lies far down, among the s bands, which pull its lower mark down to −13.3 eV, and can pull its centre too, which comes out at −6.58 eV, so neither is given as a value."]}, "run_times": {"this_property": ["Our DFT code, r²SCAN+rVV10 single point with density of states (24 atoms, 3×3×3 k-mesh, 294-point k-mesh for the density of states): 52 s on 16 vCPUs (AMD EPYC)."]}}